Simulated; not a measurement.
{"material": "P6₃mc BeO(10-10) on P4₂/nmc HgI₂(001)", "family": "junctions of semiconductors and insulators", "design": {"substrate": "HgI2", "film": "BeO", "fit": 1}, "method": "One abrupt interface between two stoichiometric slabs in vacuum, at 0 K, with the film strained to the substrate. Indices are on the axes of each space group's standard setting. Each crystal was relaxed beforehand in r²SCAN+rVV10 in VASP. The learned potential PET-MAD ranked its faces and endings, and with D3 chose the arrangement, and but for magnetic metals and some other magnets set the film's thinning and inner displacements and each slab's far face, which DFT holds as they are. r²SCAN+rVV10 in our DFT code (PAW, 480 eV, dipole correction) relaxed up to 6 Å on each side of the interface, and the same atoms of each slab alone, for up to three pairs of endings. The values are those of the pair with the highest work of separation less the cost of its two cuts, which is the potential's less what the bare slabs gain in DFT. Band edges are those of the unstrained bulk crystals in HSE06, plus any spin–orbit shift from r²SCAN in VASP, lined up by the atoms' potentials in each slab's middle, and followed to the interface along any field there.", "check_against_measurements": {"summary": "The valence offsets were compared with published measurements on 103 pairs, whatever face was measured, and the conduction offsets on 40, many of them derived from measured gaps. They were 0.91 and 0.93 eV off (root mean square). Half of the valence offsets were within 0.38 eV, but 19 missed by over 1 eV, and the worst by 3.9 eV. Sorted afterwards, those with a face that is said to be made neutral by a partly filled plane, or with a warning of a field, did no better than predicting no change, and those with a gap of over 6 eV were about 1.2 eV off. The work and the dipole are unchecked. About a fifth of the library was added after this comparison: most of its magnets, ordered alloys and semimetals, every crystal of over 24 atoms, and those with Pr, Nd or a noble gas.", "properties": {"valence offset": {"bar": "missed, with a mean error in a change of 0.92 eV, against a bar of 0.35 and 1.76 for predicting no change", "least_change_taken_as_resolved": "0.95 eV"}, "conduction offset": {"bar": "missed, with a mean error in a change of 0.70 eV, against a bar of 0.35 and 1.42 for predicting no change", "least_change_taken_as_resolved": "0.95 eV"}}}, "warnings": ["Nothing tests how far the two crystals would react in time, or whether this interface could be grown. Other faces, endings or oxygen contents can give very different values."], "substrate": {"formula": "HgI2", "space_group": "P4_2/nmc", "lattice_lengths_A": [4.403, 4.403, 12.571], "face": "(001)", "cells_in_the_ending": 1, "outer_planes_before_relaxing": "I, Hg at 1.8 Å", "on_the_relaxed_bare_face": "each element's outermost atom lies at a depth of 0.0 Å for I and 1.8 Å for Hg", "hse06_gap_eV": 1.77, "r2scan_rvv10_gap_without_spin_orbit_coupling_eV": 1.47, "spin_orbit_coupling_included": true, "bare_ionisation_energy_eV": 6.24, "bare_electron_affinity_eV": 4.48}, "film": {"formula": "BeO", "space_group": "P6_3mc", "lattice_lengths_A": [2.689, 2.689, 4.366], "face": "(10-10)", "cells_in_the_ending": 1, "outer_planes_before_relaxing": "BeO, BeO at 0.8 Å, BeO at 2.3 Å", "on_the_relaxed_bare_face": "each element's outermost atom lies at a depth of 0.0 Å for O and 0.2 Å for Be", "note": "The lattice lengths are the unstrained crystal's, and the bare levels the strained film's.", "hse06_gap_eV": 9.59, "r2scan_rvv10_gap_without_spin_orbit_coupling_eV": 8.51, "spin_orbit_coupling_included": false, "bare_ionisation_energy_eV": 8.49, "bare_electron_affinity_eV": -1.11}, "fit": "5 cells of BeO(10-10) on 3 of HgI₂(001), with [0001] along [100], in 58.1 Å² and 176 atoms; the film is strained by +0.8% and −1.8% in the plane and +0.4% along its normal", "values": {"valence_offset_eV": -1.72, "conduction_offset_eV": 6.11, "work_of_separation_J_per_m2": 0.34, "shortest_distance_across_A": 2.98, "interface_dipole_eV": 0.53, "alignment": "straddling (type I), with the lower conduction edge in HgI₂ and the higher valence edge in HgI₂"}, "standard_errors": {}, "definitions": {"valence_offset_eV": "The film's valence edge less the substrate's.", "conduction_offset_eV": "The film's conduction edge less the substrate's.", "work_of_separation_J_per_m2": "The energy to part the interface into two relaxed slabs, with the film still strained.", "shortest_distance_across_A": "The shortest distance between an atom of the substrate and one of the film.", "interface_dipole_eV": "How far joining raises the film's levels against the substrate's, from where a common vacuum level puts them."}, "search": ["the learned potential PET-MAD, with D3's dispersion, relaxed 32 placings, and has a work of separation of 0.32 J/m² for this one", "HgI₂ ends, before relaxing and in one cell of its face, in I, Hg at 1.8 Å", "BeO ends, before relaxing and in one cell of its face, in BeO, BeO at 0.8 Å, BeO at 2.3 Å"], "other_endings": [], "bonding": "shortest distance across 2.98 Å (Be–I, the film's atom first); contacts within 1.17 times their covalent radii and 0.7 Å of both atoms' shortest: none", "structure": {"cell_A": [[4.403, 0.0, 0.0], [0.0, 13.208, 0.0], [0.0, 0.0, 53.76]], "symbols": "I Hg I I Hg I I Hg I I Hg I I Hg I I Hg I I Hg I I Hg I I Hg I I Hg I I Hg I I Hg I Be O Be O Be O Be O Be O Be O Be O Be O Be O Be O Be O Be O Be O Be O Be O Be O Be O Be O Be O Be O Be O Be O Be O Be O Be O Be O Be O Be O Be O Be O Be O Be O Be O Be O Be O Be O Be O Be O Be O Be O Be O Be O Be O Be O Be O Be O Be O Be O Be O Be O Be O Be O Be O Be O Be O Be O Be O Be O Be O Be O Be O Be O Be O Be O Be O Be O Be O Be O Be O Be O", "substrate_atoms": 36, "positions_from_the_learned_potential_A": [[2.22, 13.21, 7.12], [0.01, 13.2, 8.89], [0.01, 2.2, 10.66], [2.2, 0.0, 13.3], [2.2, 2.2, 15.07], [0.0, 2.2, 16.84], [2.2, 0.0, 19.59], [0.0, 0.0, 21.36], [0.0, 2.2, 23.13], [2.12, 13.12, 25.89], [2.85, 1.95, 27.56], [0.42, 2.58, 29.28], [2.22, 4.4, 7.12], [0.01, 4.4, 8.89], [0.01, 6.6, 10.66], [2.2, 4.4, 13.3], [2.2, 6.6, 15.07], [0.0, 6.6, 16.84], [2.2, 4.4, 19.59], [0.0, 4.4, 21.36], [0.0, 6.6, 23.13], [2.2, 4.27, 25.76], [2.29, 6.35, 27.51], [0.04, 6.9, 29.18], [2.22, 8.8, 7.12], [0.01, 8.8, 8.89], [0.01, 11.0, 10.66], [2.2, 8.81, 13.3], [2.2, 11.01, 15.07], [0.0, 11.01, 16.84], [2.2, 8.81, 19.59], [0.0, 8.81, 21.36], [0.0, 11.01, 23.13], [2.01, 8.79, 25.8], [2.91, 10.72, 27.51], [0.41, 11.23, 29.33], [1.51, 12.33, 46.41], [0.03, 12.33, 46.64], [3.87, 11.01, 45.99], [2.2, 11.01, 45.92], [1.64, 11.01, 44.3], [0.0, 11.01, 44.34], [3.87, 12.33, 43.57], [2.2, 12.33, 43.56], [1.65, 12.33, 42.01], [4.4, 12.33, 42.02], [3.85, 11.01, 41.23], [2.2, 11.01, 41.23], [1.65, 11.01, 39.67], [4.4, 11.01, 39.68], [3.85, 12.33, 38.89], [2.2, 12.33, 38.89], [1.65, 12.33, 37.34], [4.4, 12.33, 37.34], [3.85, 11.01, 36.56], [2.2, 11.01, 36.55], [1.66, 11.01, 34.99], [4.4, 11.01, 35.01], [3.84, 9.69, 34.26], [2.2, 9.69, 34.23], [1.67, 12.33, 32.59], [4.4, 12.33, 32.65], [3.72, 11.01, 32.1], [2.22, 11.01, 31.93], [1.51, 1.76, 46.41], [0.03, 1.76, 46.64], [3.87, 0.44, 45.99], [2.2, 0.44, 45.92], [1.64, 0.44, 44.3], [0.0, 0.44, 44.34], [3.87, 1.76, 43.57], [2.2, 1.76, 43.56], [1.65, 1.76, 42.01], [4.4, 1.76, 42.02], [3.85, 0.44, 41.23], [2.2, 0.44, 41.23], [1.65, 0.44, 39.67], [4.4, 0.44, 39.68], [3.85, 1.76, 38.89], [2.2, 1.76, 38.89], [1.65, 1.76, 37.34], [4.4, 1.76, 37.34], [3.85, 0.44, 36.56], [2.2, 0.44, 36.55], [1.66, 0.44, 35.0], [0.0, 0.44, 35.01], [3.84, 12.33, 34.26], [2.2, 12.33, 34.23], [1.66, 1.76, 32.59], [4.4, 1.76, 32.66], [3.71, 0.44, 32.16], [2.23, 0.44, 31.93], [1.51, 4.4, 46.41], [0.03, 4.4, 46.64], [3.87, 3.08, 45.99], [2.2, 3.08, 45.92], [1.64, 3.08, 44.3], [0.0, 3.08, 44.34], [3.87, 4.4, 43.57], [2.2, 4.4, 43.56], [1.65, 4.41, 42.01], [4.4, 4.4, 42.02], [3.85, 3.08, 41.23], [2.2, 3.08, 41.23], [1.65, 3.08, 39.67], [4.4, 3.08, 39.68], [3.85, 4.41, 38.89], [2.2, 4.4, 38.89], [1.65, 4.41, 37.34], [4.4, 4.4, 37.34], [3.85, 3.08, 36.56], [2.2, 3.08, 36.55], [1.66, 3.09, 34.99], [0.0, 3.08, 35.01], [3.84, 1.76, 34.27], [2.2, 1.76, 34.23], [1.66, 4.41, 32.58], [4.4, 4.4, 32.64], [3.72, 3.08, 32.12], [2.22, 3.08, 31.92], [1.51, 7.05, 46.41], [0.03, 7.05, 46.64], [3.87, 5.73, 45.99], [2.2, 5.72, 45.92], [1.64, 5.73, 44.3], [0.0, 5.72, 44.34], [3.87, 7.05, 43.57], [2.2, 7.05, 43.56], [1.65, 7.05, 42.01], [4.4, 7.05, 42.02], [3.85, 5.73, 41.23], [2.2, 5.72, 41.23], [1.65, 5.73, 39.67], [4.4, 5.72, 39.68], [3.85, 7.05, 38.89], [2.2, 7.04, 38.89], [1.65, 7.05, 37.34], [4.4, 7.05, 37.34], [3.85, 5.73, 36.56], [2.2, 5.72, 36.55], [1.66, 5.72, 34.99], [0.0, 5.72, 35.01], [3.84, 4.4, 34.26], [2.2, 4.4, 34.23], [1.66, 7.04, 32.59], [4.4, 7.05, 32.66], [3.71, 5.73, 32.14], [2.22, 5.73, 31.93], [1.51, 9.69, 46.41], [0.03, 9.69, 46.64], [3.87, 8.37, 45.99], [2.2, 8.37, 45.92], [1.64, 8.37, 44.3], [0.0, 8.37, 44.34], [3.87, 9.69, 43.57], [2.2, 9.69, 43.56], [1.65, 9.69, 42.01], [4.4, 9.69, 42.02], [3.85, 8.37, 41.23], [2.2, 8.37, 41.23], [1.65, 8.37, 39.67], [4.4, 8.37, 39.68], [3.85, 9.69, 38.89], [2.2, 9.69, 38.89], [1.65, 9.69, 37.34], [4.4, 9.69, 37.34], [3.85, 8.37, 36.56], [2.2, 8.37, 36.55], [1.66, 8.37, 34.99], [4.4, 8.37, 35.01], [3.84, 7.04, 34.27], [2.2, 7.05, 34.23], [1.66, 9.69, 32.58], [4.4, 9.69, 32.65], [3.71, 8.37, 32.16], [2.22, 8.36, 31.93]], "relaxed_positions_A": [[2.22, 13.21, 7.12], [0.01, 13.2, 8.89], [0.01, 2.2, 10.66], [2.2, 0.0, 13.3], [2.2, 2.2, 15.07], [0.0, 2.2, 16.84], [2.2, 0.0, 19.59], [0.0, 0.0, 21.36], [0.0, 2.2, 23.13], [2.13, 13.13, 25.9], [2.83, 1.99, 27.55], [0.41, 2.55, 29.29], [2.22, 4.4, 7.12], [0.01, 4.4, 8.89], [0.01, 6.6, 10.66], [2.2, 4.4, 13.3], [2.2, 6.6, 15.07], [0.0, 6.6, 16.84], [2.2, 4.4, 19.59], [0.0, 4.4, 21.36], [0.0, 6.6, 23.13], [2.19, 4.29, 25.79], [2.3, 6.39, 27.53], [0.04, 6.87, 29.23], [2.22, 8.8, 7.12], [0.01, 8.8, 8.89], [0.01, 11.0, 10.66], [2.2, 8.81, 13.3], [2.2, 11.01, 15.07], [0.0, 11.01, 16.84], [2.2, 8.81, 19.59], [0.0, 8.81, 21.36], [0.0, 11.01, 23.13], [2.03, 8.78, 25.82], [2.87, 10.75, 27.53], [0.41, 11.22, 29.32], [1.51, 12.33, 46.42], [0.03, 12.33, 46.65], [3.87, 11.01, 46.0], [2.2, 11.01, 45.93], [1.64, 11.01, 44.31], [0.0, 11.01, 44.34], [3.87, 12.33, 43.58], [2.2, 12.33, 43.57], [1.65, 12.33, 42.02], [4.4, 12.33, 42.03], [3.86, 11.01, 41.24], [2.2, 11.01, 41.23], [1.65, 11.01, 39.68], [4.4, 11.01, 39.69], [3.86, 12.33, 38.9], [2.2, 12.33, 38.9], [1.65, 12.33, 37.35], [4.4, 12.33, 37.35], [3.86, 11.01, 36.56], [2.2, 11.01, 36.56], [1.66, 11.01, 35.0], [4.4, 11.01, 35.01], [3.84, 9.69, 34.26], [2.2, 9.69, 34.23], [1.67, 12.33, 32.58], [4.4, 12.33, 32.65], [3.73, 11.01, 32.1], [2.23, 11.01, 31.93], [1.51, 1.76, 46.42], [0.03, 1.76, 46.65], [3.87, 0.44, 46.0], [2.2, 0.44, 45.93], [1.64, 0.44, 44.31], [0.0, 0.44, 44.34], [3.87, 1.76, 43.58], [2.2, 1.76, 43.57], [1.65, 1.76, 42.02], [4.4, 1.76, 42.03], [3.86, 0.44, 41.24], [2.2, 0.44, 41.23], [1.65, 0.44, 39.68], [4.4, 0.44, 39.69], [3.86, 1.76, 38.9], [2.2, 1.76, 38.9], [1.65, 1.76, 37.35], [4.4, 1.76, 37.35], [3.86, 0.44, 36.56], [2.2, 0.44, 36.56], [1.66, 0.44, 35.0], [-0.0, 0.44, 35.01], [3.84, 12.33, 34.26], [2.2, 12.33, 34.23], [1.67, 1.76, 32.58], [4.4, 1.76, 32.66], [3.72, 0.44, 32.14], [2.23, 0.44, 31.92], [1.51, 4.4, 46.42], [0.03, 4.4, 46.65], [3.87, 3.08, 46.0], [2.2, 3.08, 45.93], [1.64, 3.08, 44.31], [0.0, 3.08, 44.34], [3.87, 4.4, 43.58], [2.2, 4.4, 43.57], [1.65, 4.4, 42.02], [4.4, 4.4, 42.03], [3.86, 3.08, 41.24], [2.2, 3.08, 41.23], [1.65, 3.08, 39.68], [4.4, 3.08, 39.69], [3.86, 4.4, 38.9], [2.2, 4.4, 38.9], [1.65, 4.4, 37.35], [4.4, 4.4, 37.35], [3.86, 3.08, 36.56], [2.2, 3.08, 36.56], [1.66, 3.08, 35.0], [-0.0, 3.08, 35.01], [3.84, 1.76, 34.27], [2.2, 1.76, 34.23], [1.67, 4.4, 32.57], [4.4, 4.4, 32.63], [3.72, 3.08, 32.11], [2.23, 3.08, 31.93], [1.51, 7.04, 46.42], [0.03, 7.05, 46.65], [3.87, 5.72, 46.0], [2.2, 5.72, 45.93], [1.64, 5.72, 44.31], [0.0, 5.72, 44.34], [3.87, 7.04, 43.58], [2.2, 7.04, 43.57], [1.65, 7.05, 42.02], [4.4, 7.04, 42.03], [3.86, 5.72, 41.24], [2.2, 5.72, 41.23], [1.65, 5.72, 39.68], [4.4, 5.72, 39.69], [3.86, 7.05, 38.9], [2.2, 7.04, 38.9], [1.65, 7.05, 37.35], [4.4, 7.04, 37.35], [3.86, 5.72, 36.56], [2.2, 5.72, 36.56], [1.66, 5.72, 35.0], [-0.0, 5.72, 35.01], [3.84, 4.4, 34.26], [2.2, 4.4, 34.23], [1.67, 7.04, 32.58], [4.4, 7.05, 32.66], [3.72, 5.73, 32.12], [2.23, 5.73, 31.92], [1.51, 9.69, 46.42], [0.03, 9.69, 46.65], [3.87, 8.37, 46.0], [2.2, 8.36, 45.93], [1.64, 8.37, 44.31], [0.0, 8.36, 44.34], [3.87, 9.69, 43.58], [2.2, 9.69, 43.57], [1.65, 9.69, 42.02], [4.4, 9.69, 42.03], [3.86, 8.37, 41.24], [2.2, 8.36, 41.23], [1.65, 8.37, 39.68], [4.4, 8.36, 39.69], [3.86, 9.69, 38.9], [2.2, 9.68, 38.9], [1.65, 9.69, 37.35], [4.4, 9.69, 37.35], [3.86, 8.37, 36.56], [2.2, 8.36, 36.56], [1.66, 8.37, 35.0], [4.4, 8.37, 35.01], [3.84, 7.04, 34.27], [2.2, 7.04, 34.23], [1.67, 9.68, 32.57], [4.4, 9.69, 32.64], [3.71, 8.36, 32.14], [2.23, 8.36, 31.92]], "largest_force_eV_per_A": 0.036}, "run_times": ["structure search with the learned potential PET-MAD and D3 (176 atoms): 459 s on 16 vCPUs (AMD EPYC).", "r²SCAN+rVV10 potentials and edges of a bulk crystal in our DFT code, 2 runs (4 to 6 atoms): 3 to 5 s each on 16 vCPUs (AMD EPYC).", "HSE06 band edges of a bulk crystal in our DFT code, 2 runs (4 to 6 atoms): 4 to 13 s each on 16 vCPUs (AMD EPYC).", "r²SCAN+rVV10 relaxation of a slab in our DFT code, 3 runs (36 to 176 atoms): 35 to 214 s each on 16 vCPUs (AMD EPYC, Intel Xeon).", "r²SCAN+rVV10 single point of a slab in our DFT code, 3 runs (36 to 176 atoms): 40 to 199 s each on 16 vCPUs (AMD EPYC)."]}